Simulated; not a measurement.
{"property": "local vibrational modes of a defect", "host": "bixbyite In₂O₃", "formula": "In2O3", "defect": "N on a site of O paired with a vacancy of In", "symbol": "N_O–v_In", "charge": "+2", "space_group_of_the_host": "Ia-3", "series": ["Local modes of N on a site of O paired with another defect, in bixbyite In₂O₃", "Local modes of N_O–v_In in bixbyite In₂O₃, by charge", "Local modes of N_O–v_In(+2) across hosts"], "method": "Every value is calculated by DFT, and not measured, in the plane-wave PAW program VASP 6.6.1, and is in the meta-GGA r²SCAN unless it's under another method's name. The cell has 80 sites, on the lattice of r²SCAN in our DFT code, with one mean-value k-point, a cutoff of 500 eV and the PAW files In_d, N_GW_new and O_GW_new. Its charge has a uniform background, and its forces no correction for that. Each run began with a rough one in PBEsol, from neutral atoms, whose mismatch in charge can set off a BRMIX warning there. The form and spin that it starts from were the lowest at this charge in HSE06, in a search of many sites, shapes and spins in our DFT code, on an earlier build, in which this charge is stable for some Fermi levels. That leaves out states whose carrier spreads into the host's bands. Such a search misses a lower form in about 4% of cases. r²SCAN relaxed that start, and moved the light atom (N#1) by ±0.02 Å along three axes. The other force constants began as the perfect supercell's in r²SCAN, with guessed springs for new bonds. Those that a local mode needs were then calculated, by further moves along it, until at least 95% of it lay along calculated moves. That analysis is by our own code. To compare methods, the screened hybrid HSE06 and the GGAs PBEsol and RPBE were each set to relax the defect in that cell, and to move it there along the highest of those modes, up to three (only the highest of a degenerate set), allowing for a small change in their shape. All keep that one lattice. Each method's own would change its values. There is no dispersion term, spin–orbit coupling, temperature or zero-point expansion of the lattice.", "lab_check": "For modes of heavier atoms, r²SCAN passed a check against 45 measured lines in semiconductors, with none in an oxide. It found no mode for one. Its harmonic values of the rest were 2.0% off on average and 9% at worst, and its changes between defects in one host were 8% off, with the right sign in 269 of the 270 that were over 3%. HSE06 was about 2% off, and PBEsol and RPBE 3 to 4% too low. Over both H and heavier atoms, 45 isotope shifts were 4.6% off. Most of the measured lines were read in abstracts, reviews and tables, and no mode in a gap of the host's bands was among them.", "known_error": "In 95 defects in oxides, nitrides and other crystals with wide gaps, a cell of about twice this size changed local modes by 0.5% on average and 2.6% at most, but for one that relaxed otherwise. A 2×2×2 k-mesh changed those of about 120 defects by 0.2% on average and 3% at most. Harder PAW files at 950 eV changed 115 defects' modes by 0.5% on average and 7% at most. Moving every atom changed three defects' by at most 0.2%. A mode near a band's edge can count as local in one cell and not in another, and one can be missed if it's weakly localised, above all in a gap, or if it lies mostly on a displaced neighbour. Under 1,000 cm⁻¹ HSE06's values, which come from its forces, are now and then rough. ", "definitions": "A local mode here lies outside the perfect crystal's phonon bands (over 1% above their top, or in a gap and 2.5% clear of them), and has at least 30% of its kinetic energy on the light atoms and their neighbours. The defect's other atoms may have modes of their own, which are given apart, and only where they were calculated and lie over 2% above the bands. The point group is that of the atoms within about 3 Å of the defect, to 0.05 Å. Modes that it makes degenerate are given as one, at their mean, since the cell's shape and its k-points can split them, and can lower the point group too. Wavenumbers are harmonic unless they're called anharmonic, and are for each element's commonest isotope. Whether a mode shows in infrared absorption or Raman scattering isn't calculated. A light atom's force constants and own wavenumbers are with every other atom held, along its three principal axes, and aren't lines of a spectrum. Its quartiles are those of the wavenumbers among which its kinetic energy along that axis is shared once all atoms move. Inside the host's bands these are rough, since they rest mostly on the perfect crystal's force constants, and are no sharp lines. A small v is a vacancy.", "notes": ["The perfect host's force constants were calculated with the PAW file In_d_GW in place of In_d."], "structure_in_r²SCAN": {"shape": "One N lies between the sites, with 2 O at 1.25 to 1.27 Å. A 6-fold site of In is empty, 1.18 Å from the N. A 4-fold site of O is empty, 2.44 Å from the N. The two empty sites are 2.21 Å apart.", "point_group": "C1", "atoms_Å": {"N#1": "0.000 0.000 0.000", "O#2": "-0.229 -1.174 0.372", "O#3": "1.073 0.497 0.450"}, "largest_force_left_eV/Å": 0.007}, "electrons_in_r²SCAN": {"net_spin_μB": 0, "least_gap_within_one_spin_at_the_k_point_eV": 2.03, "energies_of_other_net_spins_above_it_unrelaxed_eV": {"2 μB": 2.23}}, "top_of_the_host's_phonon_bands_in_r²SCAN": "628 cm⁻¹, from the force constants of a perfect cell of 160 sites. Those lack the long-range field of the longest longitudinal optical waves, which may lie higher, or in a gap. Without that field a gap among the optical bands can also close, and a mode in it then isn't listed.", "local_modes": [{"r²SCAN_wavenumber_cm⁻¹": 1325, "degeneracy": 1, "lies": "111% above the host's phonon bands", "shares_of_its_kinetic_energy": {"N#1": 0.5, "O#2": 0.35, "O#3": 0.15}, "moves_for_a_longest_of_1": {"N#1": "-0.43 0.72 -0.55", "O#2": "-0.04 -0.73 0.27", "O#3": "0.44 0.11 0.22"}, "changes_of_bonds_with_those_moves": {"N#1–O#2": 1.53, "N#1–O#3": 0.78}, "direction_of_N#1's_move": "12° from a ⟨111⟩ direction", "isotopes_in_r²SCAN": [{"change": "¹⁵N in place of ¹⁴N at N#1", "wavenumber_cm⁻¹": 1303, "shift_cm⁻¹": -22.2}, {"change": "¹⁸O in place of ¹⁶O at O#2", "wavenumber_cm⁻¹": 1300, "shift_cm⁻¹": -24.6}], "by_method_cm⁻¹": {"r²SCAN": 1325, "HSE06": 1417, "PBEsol": 1294, "RPBE": 1276}, "methods'_range_as_%_of_their_mean": 10.6}, {"r²SCAN_wavenumber_cm⁻¹": 1200, "degeneracy": 1, "lies": "91% above the host's phonon bands", "motion": "N#1 moves to and fro between O#2 and O#3, lengthening one distance as it shortens the other: an asymmetric stretch.", "shares_of_its_kinetic_energy": {"N#1": 0.65, "O#3": 0.27, "O#2": 0.08}, "moves_for_a_longest_of_1": {"N#1": "-0.74 -0.65 -0.17", "O#2": "0.07 0.31 -0.06", "O#3": "0.53 0.19 0.21"}, "changes_of_bonds_with_those_moves": {"N#1–O#2": -1.02, "N#1–O#3": 1.54}, "direction_of_N#1's_move": "10° from a ⟨110⟩ direction", "isotopes_in_r²SCAN": [{"change": "¹⁵N in place of ¹⁴N at N#1", "wavenumber_cm⁻¹": 1174, "shift_cm⁻¹": -26.0}, {"change": "¹⁸O in place of ¹⁶O at O#3", "wavenumber_cm⁻¹": 1181, "shift_cm⁻¹": -19.2}], "by_method_cm⁻¹": {"r²SCAN": 1200, "HSE06": 1310, "PBEsol": 1201, "RPBE": 1159}, "methods'_range_as_%_of_their_mean": 12.4}, {"r²SCAN_wavenumber_cm⁻¹": 817, "degeneracy": 1, "lies": "30% above the host's phonon bands", "shares_of_its_kinetic_energy": {"O#3": 0.41, "O#2": 0.41, "N#1": 0.18}, "moves_for_a_longest_of_1": {"N#1": "0.44 -0.38 0.40", "O#2": "-0.78 -0.56 -0.24", "O#3": "0.36 0.92 -0.14"}, "changes_of_bonds_with_those_moves": {"N#1–O#2": 0.19, "N#1–O#3": 0.25}, "isotopes_in_r²SCAN": [{"change": "¹⁵N in place of ¹⁴N at N#1", "wavenumber_cm⁻¹": 812, "shift_cm⁻¹": -5.2}], "by_method_cm⁻¹": {"r²SCAN": 817, "HSE06": 839, "PBEsol": 790, "RPBE": 791}, "methods'_range_as_%_of_their_mean": 6.0}], "modes_above_the_bands_on_the_defect's_other_atoms": [{"r²SCAN_wavenumber_cm⁻¹": 673, "atom_with_the_largest_share": "O (47%), 3.3 Å from the nearest light atom, with In at 2.04 Å, In at 2.09 Å and In at 2.11 Å"}, {"r²SCAN_wavenumber_cm⁻¹": 659, "atom_with_the_largest_share": "O (32%), 3.0 Å from the nearest light atom, with In at 2.04 Å, In at 2.10 Å and In at 2.16 Å"}, {"r²SCAN_wavenumber_cm⁻¹": 646, "atom_with_the_largest_share": "O (18%), 5.4 Å from the nearest light atom, with In at 2.10 Å, In at 2.16 Å, In at 2.18 Å and In at 2.24 Å"}], "light_atoms_in_r²SCAN": [{"atom": "N#1", "neighbours_Å": {"O#2": 1.252, "O#3": 1.266}, "angle_between_them_°": 115, "principal_axes": [{"axis": "-0.15 0.89 -0.44", "force_constant_eV/Å²": 52.5, "own_wavenumber_cm⁻¹": 1010, "quartiles_cm⁻¹": [190, 1200, 1320]}, {"axis": "0.87 0.33 0.38", "force_constant_eV/Å²": 48.4, "own_wavenumber_cm⁻¹": 969, "quartiles_cm⁻¹": [180, 1200, 1200]}, {"axis": "0.48 -0.33 -0.82", "force_constant_eV/Å²": 2.14, "own_wavenumber_cm⁻¹": 204, "quartiles_cm⁻¹": [140, 170, 240]}]}], "bonds_by_method_Å": {"mean from N#1 to O#2 and O#3": {"r²SCAN": 1.259, "HSE06": 1.245, "PBEsol": 1.262, "RPBE": 1.271}}, "host_crystal": {"primitive_cell_Å": ["5.0785 5.0785 5.0785", "5.0785 -5.0785 -5.0785", "-5.0785 5.0785 -5.0785"], "supercell_matrices": {"80 sites": [[1, 0, 1], [0, 1, 1], [-1, -1, 0]]}}, "run_times": ["r²SCAN relaxation, force constants and local modes, in VASP, in the small cell (79 atoms): 8,405 s on 16 vCPUs (AMD EPYC).", "HSE06 relaxation and displacements, in VASP, in the small cell (79 atoms): 3,630 s on 32 vCPUs (AMD EPYC).", "PBEsol relaxation and displacements, in VASP, in the small cell (79 atoms): 488 s on 16 vCPUs (AMD EPYC).", "RPBE relaxation and displacements, in VASP, in the small cell (79 atoms): 728 s on 16 vCPUs (Intel Xeon).", "r²SCAN single point at another spin, in VASP, in the small cell (79 atoms): 360 s on 16 vCPUs (Intel Xeon)."]}